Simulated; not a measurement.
{"formula": "Ni7Au2", "space_group": "P-31m", "property": "orbital make-up of the electronic states", "method": {"name": "r²SCAN, with Löwdin's projections of the states", "program": "our DFT code", "known_error": "In our tests on 61 crystals, our DFT code and VASP agreed within 0.05 eV on a centre and 1 point on a share nine times in ten, but another choice of orbitals often changes a share by 10 to 60% of itself, and typically moves a centre by 0.1 eV, or by 0.3 for an early metal's d and 0.7 for a metal's p."}, "notes": ["Our DFT code projects the states on free atoms' orbitals, made orthogonal by Löwdin's method, and our own script averages over energy, so counts and shares are approximate.", "A shell's centre is the mean energy of the middle 80% of its filled states, over all its element's atoms, and its marks are the means around their 10% and 90% points. Its count includes its share of the bonds, so a formally empty shell has one too.", "Energies are from the Fermi level, and states are counted down to −12 eV. A shell may have gaps between its marks, so its centre is a mean and needn't be a level. Weight in a distant band can pull a mark far out, and the centre too.", "Densities of states are of both spins, and are converged to about 5%, except beside narrow peaks and in dips. Those at the Fermi level are averaged over about 0.1 eV, so beside a steep edge they take in its tail.", "The rest of the states lies in shells that aren't named, such as most elements' outer s, or in no orbital, as between the atoms. Most metals' empty p shells aren't projected on, so their neighbours' counts and shares take in part of that weight.", "These states are calculated without spin–orbit coupling, which would split Au 5d.", "The remaining notes are on the crystal's structure and ground state.", "r²SCAN can give a metal moments that are too large, or that the real one lacks, and can choose the wrong order."], "values": {"filled_shells": {"Ni 3d": {"electrons_per_atom": 8.8, "centre_eV": -2.06, "lower_mark_eV": -4.0, "upper_mark_eV": -0.7}, "Au 5d": {"electrons_per_atom": 9.7, "centre_eV": -5.33, "lower_mark_eV": -7.1, "upper_mark_eV": -2.3}}, "states_at_the_fermi_level_per_eV_per_atom": 1.23, "mean_states_per_eV_per_atom_in_ranges_from_the_fermi_level": {"−1.5 to 0 eV": 1.83, "−0.3 to 0 eV": 1.1, "0 to 0.3 eV": 1.23, "0 to 1.5 eV": 0.6}, "shares_at_the_fermi_level_percent": {"Ni 3d": 88, "Au 5d": 4, "the rest": 9}, "states_at_the_fermi_level_per_eV_per_atom_of_its_element": {"Ni 3d": 1.39, "Au 5d": 0.21}}, "structure": {"cell": {"a": 4.533, "c": 6.23}, "sites": [["Ni", "1a", 0, 0, 0], ["Ni", "6k", 0.326, 0, 0.3492], ["Au", "2c", "1/3", "2/3", 0]], "relaxed_in": "r²SCAN", "starting_structure": "a guess, made by putting other elements into a known structure and scaling its cell"}, "ground_state": {"method": "r²SCAN", "program": "our DFT code", "energy_above_hull_meV_per_atom": 148, "magnetic_order": "ferromagnetic"}, "notes_on_the_results": {"notes": ["Within 1.5 eV of the Fermi level the density of states, per eV and atom and averaged over about 0.1 eV, is highest (3.48) at −1.25 eV. It stays above half of that from −2.03 to −0.98 eV, which reaches beyond those 1.5 eV. Within 1.5 eV of the Fermi level it is lowest (0.28) at the upper end of that range."]}, "run_times": {"this_property": ["Our DFT code, r²SCAN single point with density of states (9 atoms, 486 k-points, 3,179-point k-mesh for the density of states, spin-polarised): 60 s on 16 vCPUs (AMD EPYC)."]}}